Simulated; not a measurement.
{"reaction": "WOF4 + N2H4 → WO(NH2NH)F3 + HF", "what": "Protolysis in the gas: the NH2NH of N2H4 takes the place of F on W, and that leaves with its H.", "about": "One reaction of two uncharged molecules in the gas. The first is a precursor for atomic layer or chemical vapour deposition, a fragment of one or the product of its earlier exchanges, and the other a co-reactant, etchant, by-product or radical that it may meet. Such reactions run where doses overlap, and are only analogues of those on a surface. The reaction was listed by rule, so the same pair may react faster in another way, and its molecules may never have been made. Each is taken as a monomer, though some, such as BH3 and many of Al's, dimerise. Formulas show which atoms are joined, and no multiple bonds.", "method": {"program": "PySCF 2.15.1, in Gaussian basis sets with density fitting. Elements beyond Kr have scalar-relativistic core potentials, and lighter ones no relativity.", "search": "The learned potential OrbMol-v2 searched each molecule's shapes, conformers and spins. It sought the path from random guesses with the bonds half made, and by drawing the free molecules together, and followed each saddle down on both sides. Isomers of one complex are taken to interconvert freely.", "structures": "The lowest few forms of each molecule and the lowest path's saddles were relaxed in ωB97X-D3(BJ), in def2-TZVP with def2-SVP on C and H. So were that path's intermediates, and the reactants' complex and the deepest one where the potential binds them by over 34 kJ/mol, in one whole spin. That functional also gave the harmonic vibrations (by finite differences), the dipoles, the Mayer bond orders and the Hirshfeld charges, whose free atoms are spherical, spin-restricted Hartree–Fock ones.", "energies": "Single points on those structures in def2-TZVPD, with no counterpoise correction. ωB97M-V is the main method, and each molecule has the spin that is lowest in it. Open shells are unrestricted, and so is a singlet saddle, pair's complex or molecule with a partly filled d shell, where ωB97X-D3(BJ) finds that lower. Those states were tested for stability only in that functional, from which the others start. The d⁰ molecules of Cr, Ru and Os were tested too, unless a doubt says otherwise, but are taken as open shells only where all four functionals prefer that by 8 kJ/mol or more, since exact exchange favours it. Other singlet molecules are restricted and untested. r²SCAN has no exact exchange, and usually puts barriers too low. Spin–orbit coupling is left out, but for the levels of free O, OH and halogen atoms, which are from separate first-order PBE0 runs in our DFT code.", "CCSD(T)": "On restricted Hartree–Fock orbitals with a frozen core, in def2-TZVPP, plus MP2's change on going to def2-QZVPP. It isn't extrapolated to a complete basis. Transition metals' outer s and p shells, and the d shells of Ga to Br and In to I, are correlated in these valence bases with no counterpoise correction, which overbinds their saddles and complexes (by up to 26 kJ/mol, or 39%, in a few tests in MP2).", "thermal_terms": "Ideal gases at 1 bar, of rigid rotors with unscaled harmonic vibrations, each in one conformer. The entropy of modes under about 100 cm⁻¹ is damped by Grimme's formula. All the methods share these terms.", "rates": "Transition-state theory from the free reactants over each saddle, with Eckart's tunnelling. That is in series with their meeting, as hard spheres 5 Å across, and with the products' parting, by detailed balance with such a meeting (or for a single product, with its falling apart at kT/h). They're forward rates, in the limit of high pressure, with any complex in a steady state. An error of 10 kJ/mol changes one eightfold at 300 °C. The shared entropies' error can be tenfold too, and isn't in the spread."}, "known_errors": ["Against measurements on small molecules, ωB97M-V missed three of our five marks. Its reaction enthalpies are off by 7 kJ/mol on average (8%) in 27 cases with no transition metal, which passed, and by 20 (24%) in 14 with one, which missed. Its 16 rates of abstraction are off threefold on average, which passed. Its 12 other rates are off twentyfold, and their changes between like cases by 106%, which missed. The worst are its only two of transition metals: Ti(NMe2)4 with NH3 is ten million times too slow, for no known reason, and Fe(CO)4 with H2, which changes spin, 20,000 times too fast. Its 20 activation energies are off by 7 kJ/mol (42%), which missed. In that order CCSD(T), which lacks that Ti case, is off by 6%, 16%, elevenfold, eightfold and 21%. Four more cases have no calculated rate. Nearly all the rates are of silanes and germanes, and none is of Mo, W, Ru, Rh or Ir, nor of an exchange between centres, a silylation, an addition to an oxo or a transfer of O.", "In 47 random cases with a rate, most of them small, a separate search from other random starts gave one over ten times higher in 1 (2%), by 300,000 times, and over ten times lower in 2.", "DFT refines only the potential's lowest saddle for a stage, unless that fails. "], "molecules": {"WOF4": {"spin": "singlet", "reacting_bonds": ["W–F 1.85 Å, order 1.02"], "charges_e": ["W +1.01"], "dipole_D": 0.39, "symmetry_number": 4}, "N2H4": {"spin": "singlet", "reacting_bonds": ["H–N 1.02 Å, order 0.99"], "dipole_D": 2.04, "symmetry_number": 2}, "WO(NH2NH)F3": {"spin": "singlet", "reacting_bonds": ["W–N 1.92 Å, order 1.14; summed over that group's 2 donor atoms, 1.39"], "charges_e": ["W +0.85"], "dipole_D": 6.48, "symmetry_number": 1}, "HF": {"spin": "singlet", "reacting_bonds": ["H–F 0.93 Å, order 0.97"], "dipole_D": 1.9, "symmetry_number": 1}}, "reaction_enthalpy_at_298_K_kJ_mol": {"ωB97M-V": 15.8, "PW6B95-D3(BJ)": 10.7, "PBE0-D3(BJ)": 11.4, "r²SCAN-D4": 21.3, "CCSD(T)": 6.7, "range": "14.6 kJ/mol, 111% of their mean size", "signs": "agree"}, "of_which_zero_point_kJ_mol": -8.1, "reaction_entropy_at_298_K_J_mol_K": -17.3, "ωB97M-V_reaction_free_energy_at_1_bar_kJ_mol": {"100 °C": 22.2, "200 °C": 23.6, "300 °C": 24.8, "400 °C": 25.8}, "paths": [{"whole_spin": "singlet", "tries": 216, "path": "The lowest found. A lower one may exist.", "stages": [{"saddle_between": "the reactants' complex and the products' complex, by descents in DFT", "imaginary_mode_cm-1": "507i", "enthalpy_over_the_free_reactants_at_298_K_kJ_mol": {"ωB97M-V": 3.6, "PW6B95-D3(BJ)": 1.2, "PBE0-D3(BJ)": -2.8, "r²SCAN-D4": -7.6, "CCSD(T)": -1.4, "range": "11.2 kJ/mol, of values near zero", "signs": "differ"}, "of_which_zero_point_kJ_mol": -1.8, "entropy_at_298_K_J_mol_K": -177.5, "parting": ["W–F 2.30 Å, order 0.30", "H–N 1.33 Å, order 0.37"], "forming": ["W–N 2.11 Å, order 0.73; summed over that group's 2 donor atoms, 1.25", "H–F 1.10 Å, order 0.57"], "charge_on_the_first_reactants_atoms_e": -0.39, "structure_Å": "W 0.00 0.00 0.00; F -1.16 0.85 -1.24; F -0.17 -1.36 -1.26; F -2.00 -0.25 1.12; F 0.45 -1.47 1.10; O 1.47 0.68 -0.43; N -0.71 1.63 1.14; H -1.76 0.82 1.24; H -0.56 2.62 0.96; N 0.27 1.01 1.94; H -0.09 0.61 2.81; H 1.14 1.51 2.05"}], "lowest_complexes_found": [{"what": "the reactants' complex", "enthalpy_over_the_free_reactants_at_298_K_kJ_mol": {"ωB97M-V": -110.3, "PW6B95-D3(BJ)": -105.4, "PBE0-D3(BJ)": -105.2, "r²SCAN-D4": -109.8, "range": "5.1 kJ/mol, 5% of their mean size", "signs": "agree"}, "entropy_at_298_K_J_mol_K": -154.7, "parting": ["W–F 1.87 Å, order 0.96", "H–N 1.02 Å, order 0.98"], "forming": ["W–N 2.38 Å, order 0.35; summed over that group's 2 donor atoms, 0.38", "H–F 2.42 Å, order 0.00"], "charge_on_the_first_reactants_atoms_e": -0.24}]}], "rates": {"°C": [100, 200, 300, 400], "log10_rate_constant_cm3_per_molecule_and_s": {"ωB97M-V": [-16.2, -15.9, -15.6, -15.4], "PW6B95-D3(BJ)": [-15.8, -15.6, -15.4, -15.2], "PBE0-D3(BJ)": [-15.3, -15.2, -15.1, -14.9], "r²SCAN-D4": [-14.6, -14.6, -14.6, -14.6], "CCSD(T)": [-15.5, -15.3, -15.2, -15.0], "range": [1.6, 1.3, 1.0, 0.8]}, "ωB97M-V_log10_chance_per_collision": [-6.8, -6.5, -6.3, -6.2], "ωB97M-V_limited_at_300_°C_by": "a saddle", "ωB97M-V_tunnelling_factor_at_the_highest_saddle": [1.0, 1.0, 1.0, 1.0]}, "run_times": ["search over shapes, conformers and spins, with the learned potential OrbMol-v2, 4 runs (2 to 10 atoms): 12 to 38 s each on 4 vCPUs (AMD EPYC).", "ωB97X-D3(BJ) relaxations and vibrations, and single points in four functionals, in PySCF, 2 runs (6 to 10 atoms): 185 to 758 s each on 8 vCPUs (AMD EPYC).", "ωB97X-D3(BJ) relaxations and vibrations, and single points in four functionals, in PySCF, 2 runs (2 to 6 atoms): 10 to 35 s each on 4 vCPUs (AMD EPYC).", "search for a reaction's path, with the learned potential OrbMol-v2, 2 runs (12 atoms): 275 to 650 s each on 16 vCPUs (AMD EPYC).", "ωB97X-D3(BJ) saddle search and vibrations, and single points in four functionals, in PySCF (12 atoms): 2,593 s on 8 vCPUs (AMD EPYC).", "ωB97X-D3(BJ) relaxation of a complex, its vibrations, and single points in four functionals, in PySCF (12 atoms): 1,016 s on 8 vCPUs (AMD EPYC).", "CCSD(T) in a triple-zeta basis, and MP2 in that and a quadruple-zeta one, in PySCF, 2 runs (10 to 12 atoms): 1,054 to 2,140 s each on 16 vCPUs (AMD EPYC).", "CCSD(T) in a triple-zeta basis, and MP2 in that and a quadruple-zeta one, in PySCF (6 atoms): 486 s on 8 vCPUs (AMD EPYC).", "CCSD(T) in a triple-zeta basis, and MP2 in that and a quadruple-zeta one, in PySCF, 2 runs (2 to 6 atoms): 4 to 22 s each on 4 vCPUs (AMD EPYC)."]}